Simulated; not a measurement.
{"property": "energy of slip along a plane", "host": "GaN", "host_structure": "zinc-blende", "slip": "slip by 1/2[1 -1 0] on (1 1 0)", "series": ["The slip by 1/2[1 -1 0] on (1 1 0) in zinc-blende crystals", "Slip in zinc-blende GaN"], "definition": "It's the generalised stacking-fault energy: the excess over the perfect crystal, for each unit of area, as the crystal above a plane slips on that below. Its highest value is the unstable fault energy, and isn't a dislocation's Peierls barrier. On the straight path the atoms and the cell relax only along the normal. Its second half mirrors its first. No atom relaxes along the vector, and the plane keeps its smallest cell, so a lower route may exist.", "method": "r²SCAN, with plane waves and PAW, in a leaning periodic cell of 28 atoms with no vacuum, and one slip plane in its 22 Å. The learned potential PET-MAD mapped 121 shifts, up to 1.1 Å to either side of the straight path. It found no route over 4% lower, and r²SCAN's top fell by under 2% when it was shaken and freed sideways. The plane waves faded out smoothly about a cutoff of 510 eV, with Gaussian smearing of 0.05 eV, and energies are taken to zero width. It was relaxed on 9×6×1 (generalised) k-points, and its energy is on 14×10×1. The DFT code's search for lower electronic states ran on each final structure, and included magnetic ones. HSE06, PBEsol and LDA repeated the highest points as single points on r²SCAN's structures, at 480, 480 and 480 eV. The structures were scaled by 1.000 for PBEsol and 0.991 for LDA, which brings the pure host to that functional's own volume. HSE06 took the coarser mesh, and its energies add r²SCAN's change from that to the finer one. There is no spin–orbit coupling, and no vibration or temperature. Neighbours are listed out to 2.38 Å, or to 1.22 times the nearest one's distance if that is more.", "known_errors": "The energy of slip hasn't been checked against measurements. Cells half as long again moved six curves' tops by 0.3% on average. A search on a wider grid, with about four times the points, found no lower unbroken path for any of 20 curves drawn at random.", "geometry_r2SCAN": {"vector_in_the_printed_cells_ang": [3.181, 0.0, 0.0], "its_length_ang": 3.181, "gap_between_the_atomic_planes_ang": 1.59}, "straight_path": {"highest_energy_mJ_per_m2": {"r2SCAN": 3162, "HSE06": 3232, "PBEsol": 2946, "LDA": 3106}, "agreement": "The methods agree on the sign. They span 286, or 9% of their mean size.", "its_share_of_the_vector": 0.5, "steepest_slope_r2SCAN_GPa": 32.91, "curve_r2SCAN": {"share_of_the_vector": [0.083, 0.167, 0.25, 0.333, 0.417, 0.5], "energy_mJ_per_m2": [148, 588, 1293, 2150, 2880, 3162], "restoring_stress_GPa": [11.13, 21.92, 30.65, 32.21, 20.61, -0.02], "expansion_along_the_normal_ang": [-0.01, -0.04, -0.07, -0.08, -0.04, 0.0], "gap_on_the_mesh_eV": [2.56, 2.5, 2.39, 2.14, 1.88, 1.78], "shortest_distance_across_the_plane_ang": ["N–Ga 1.96", "Ga–N 1.99", "N–Ga 2.06", "N–Ga 2.18", "Ga–N 2.36", "N–Ga 2.55"]}, "at_the_highest_point_r2SCAN": {"on_the_coarser_mesh_mJ_per_m2": 3164, "nearest_inequivalent_atoms": [{"element": "N", "height_ang": 0.8, "neighbours_ang": "1 Ga at 1.923, 2 Ga at 1.948", "bader_charge_e": -1.6}, {"element": "Ga", "height_ang": 0.82, "neighbours_ang": "1 N at 1.915, 2 N at 1.948", "bader_charge_e": 1.6}, {"element": "Ga", "height_ang": 2.36, "neighbours_ang": "1 N at 1.923, 2 N at 1.948, 1 N at 1.965", "bader_charge_e": 1.65}, {"element": "N", "height_ang": 2.37, "neighbours_ang": "1 Ga at 1.915, 2 Ga at 1.948, 1 Ga at 1.954", "bader_charge_e": -1.64}, {"element": "Ga", "height_ang": 3.97, "neighbours_ang": "1 N at 1.943, 2 N at 1.948, 1 N at 1.954", "bader_charge_e": 1.66}, {"element": "N", "height_ang": 3.97, "neighbours_ang": "3 Ga at 1.947, 1 Ga at 1.965", "bader_charge_e": -1.65}], "cell_ang": [[3.181, 0.0, 0.0], [0.0, 4.499, 0.0], [-1.59, 0.0, 22.267]], "atoms_ang": ["Ga 1.590 2.249 0.795", "N 0.000 3.374 0.795", "Ga 0.000 0.000 2.386", "N 1.590 1.125 2.386", "Ga 1.590 2.249 3.976", "N 0.000 3.374 3.975", "Ga 0.000 0.000 5.568", "N 1.590 1.125 5.568", "Ga 1.590 2.249 7.153", "N 0.000 3.374 7.154", "Ga 0.000 0.000 8.764", "N 1.590 1.125 8.751", "Ga 1.590 2.249 10.300", "N 0.000 3.374 10.324", "Ga 1.590 0.000 11.967", "N 0.000 1.125 11.943", "Ga 0.000 2.249 13.503", "N 1.590 3.374 13.516", "Ga 1.590 0.000 15.114", "N 0.000 1.125 15.113", "Ga 0.000 2.249 16.699", "N 1.590 3.374 16.699", "Ga 1.590 0.000 18.291", "N 0.000 1.125 18.292", "Ga 0.000 2.249 19.881", "N 1.590 3.374 19.881", "Ga 1.590 0.000 21.472", "N 0.000 1.125 21.472"]}}, "perfect_crystal_r2SCAN": {"space_group": "F-43m (216)", "unstrained_cell_to_which_the_indices_refer": {"a_ang": 4.499, "b_ang": 4.499, "c_ang": 4.499, "alpha": 90.0, "beta": 90.0, "gamma": 90.0}, "bulk_modulus_at_fixed_shape_and_sites_GPa": 196, "unstrained_gap_eV": 2.18, "atoms": [{"element": "Ga", "neighbours_ang": "4 N at 1.948", "bader_charge_e": 1.66}, {"element": "N", "neighbours_ang": "4 Ga at 1.948", "bader_charge_e": -1.66}]}, "run_times": ["r²SCAN relaxation of the perfect crystal, in the DFT code (2 atoms): 8 s on 8 vCPUs (AMD EPYC).", "a search of paths of slip on the learned potential PET-MAD (16 atoms): 28 s on 16 vCPUs (AMD EPYC).", "r²SCAN single points of the perfect crystal, in the DFT code (28 atoms): 53 s on 8 vCPUs (AMD EPYC).", "r²SCAN relaxations and single points along a slip, in the DFT code, 7 runs (28 atoms): 51 to 300 s each on 16 vCPUs (AMD EPYC, Intel Xeon).", "HSE06 single points on r²SCAN's structures, in the DFT code (28 atoms): 596 s on 16 vCPUs (AMD EPYC 9755).", "PBEsol search for the perfect crystal's volume, in the DFT code (2 atoms): 4 s on 8 vCPUs (AMD EPYC).", "PBEsol single points on r²SCAN's structures, in the DFT code (28 atoms): 114 s on 16 vCPUs (AMD EPYC).", "LDA search for the perfect crystal's volume, in the DFT code (2 atoms): 5 s on 8 vCPUs (AMD EPYC).", "LDA single points on r²SCAN's structures, in the DFT code (28 atoms): 107 s on 16 vCPUs (Intel Xeon)."]}